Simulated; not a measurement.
{"material": "R-3c Ga₂O₃(0001) on Fm-3m Li₂O(111)", "family": "junctions of semiconductors and insulators", "design": {"substrate": "Li2O", "film": "Ga2O3 R-3c", "fit": 1}, "method": "One abrupt interface between two stoichiometric slabs in vacuum, at 0 K, with the film strained to the substrate. Indices are on the axes of each space group's standard setting. Each crystal was relaxed beforehand in r²SCAN+rVV10 in VASP. The learned potential PET-MAD ranked its faces and endings, and with D3 chose the arrangement, and but for magnetic metals and some other magnets set the film's thinning and inner displacements and each slab's far face, which DFT holds as they are. r²SCAN+rVV10 in our DFT code (PAW, 480 eV, dipole correction) relaxed up to 6 Å on each side of the interface, and the same atoms of each slab alone, for up to three pairs of endings. The values are those of the pair with the highest work of separation less the cost of its two cuts, which is the potential's less what the bare slabs gain in DFT. Band edges are those of the unstrained bulk crystals in HSE06, plus any spin–orbit shift from r²SCAN in VASP, lined up by the atoms' potentials in each slab's middle, and followed to the interface along any field there.", "check_against_measurements": {"summary": "The valence offsets were compared with published measurements on 103 pairs, whatever face was measured, and the conduction offsets on 40, many of them derived from measured gaps. They were 0.91 and 0.93 eV off (root mean square). Half of the valence offsets were within 0.38 eV, but 19 missed by over 1 eV, and the worst by 3.9 eV. Sorted afterwards, those with a face that is said to be made neutral by a partly filled plane, or with a warning of a field, did no better than predicting no change, and those with a gap of over 6 eV were about 1.2 eV off. The work and the dipole are unchecked. About a fifth of the library was added after this comparison: most of its magnets, ordered alloys and semimetals, every crystal of over 24 atoms, and those with Pr, Nd or a noble gas.", "properties": {"valence offset": {"bar": "missed, with a mean error in a change of 0.92 eV, against a bar of 0.35 and 1.76 for predicting no change", "least_change_taken_as_resolved": "0.95 eV"}, "conduction offset": {"bar": "missed, with a mean error in a change of 0.70 eV, against a bar of 0.35 and 1.42 for predicting no change", "least_change_taken_as_resolved": "0.95 eV"}}}, "known_limit": "Our DFT code often warns that a k-mesh, which is shifted off Γ, lacks the crystal's symmetry. For 107 bulk crystals with that warning, the HSE06 gaps were within 0.1 eV of VASP's. Its effect on the slabs is untested.", "warnings": ["Nothing tests how far the two crystals would react in time, or whether this interface could be grown. Other faces, endings or oxygen contents can give very different values."], "caution": "Some of these results are doubtful; see the notes after them.", "substrate": {"formula": "Li2O", "space_group": "Fm-3m", "lattice_lengths_A": [4.565, 4.565, 4.565], "face": "(111)", "cells_in_the_ending": 1, "outer_planes_before_relaxing": "Li, O at 0.7 Å, Li at 1.3 Å, Li at 2.6 Å", "on_the_relaxed_bare_face": "each element's outermost atom lies at a depth of 0.0 Å for Li and 0.6 Å for O", "hse06_gap_eV": 6.67, "r2scan_rvv10_gap_without_spin_orbit_coupling_eV": 5.72, "spin_orbit_coupling_included": false, "bare_ionisation_energy_eV": 4.97, "bare_electron_affinity_eV": -1.69}, "film": {"formula": "Ga2O3", "space_group": "R-3c", "lattice_lengths_A": [4.985, 4.985, 13.421], "face": "(0001)", "cells_in_the_ending": 1, "outer_planes_before_relaxing": "Ga, O₃ at 0.8 Å, Ga at 1.6 Å, Ga at 2.2 Å", "on_the_relaxed_bare_face": "each element's outermost atom lies at a depth of 0.0 Å for Ga and 0.1 Å for O", "note": "The lattice lengths are the unstrained crystal's, and the bare levels the strained film's.", "hse06_gap_eV": 4.63, "r2scan_rvv10_gap_without_spin_orbit_coupling_eV": 3.53, "spin_orbit_coupling_included": true, "bare_ionisation_energy_eV": 7.82, "bare_electron_affinity_eV": 3.19}, "fit": "3 cells of Ga₂O₃(0001) on 7 of Li₂O(111), with [10-10] along [2-31], in 63.2 Å² and 267 atoms; the film is strained by −1.1% and −1.1% in the plane and +0.9% along its normal", "values": {"valence_offset_eV": -0.01, "conduction_offset_eV": -2.05, "work_of_separation_J_per_m2": 1.51, "shortest_distance_across_A": 1.87, "interface_dipole_eV": 2.83, "alignment": "between types I and II, as the two valence edges are nearly level"}, "standard_errors": {}, "definitions": {"valence_offset_eV": "The film's valence edge less the substrate's.", "conduction_offset_eV": "The film's conduction edge less the substrate's.", "work_of_separation_J_per_m2": "The energy to part the interface into two relaxed slabs, with the film still strained.", "shortest_distance_across_A": "The shortest distance between an atom of the substrate and one of the film.", "interface_dipole_eV": "How far joining raises the film's levels against the substrate's, from where a common vacuum level puts them."}, "search": ["the learned potential PET-MAD, with D3's dispersion, relaxed 32 placings, and has a work of separation of 1.67 J/m² for this one", "Li₂O ends, before relaxing and in one cell of its face, in Li, O at 0.7 Å, Li at 1.3 Å, Li at 2.6 Å", "Ga₂O₃ ends, before relaxing and in one cell of its face, in Ga, O₃ at 0.8 Å, Ga at 1.6 Å, Ga at 2.2 Å"], "other_endings": [], "bonding": "shortest distance across 1.87 Å (O–Li, the film's atom first); contacts within 1.17 times their covalent radii and 0.7 Å of both atoms' shortest: O–Li 14.3 per nm² at 1.87–2.19 Å, Ga–O 4.8 per nm² at 1.89–1.98 Å, Ga–Li 4.8 per nm² at 2.36–2.64 Å", "structure": {"cell_A": [[-1.614, 8.386, 0.0], [-6.455, -5.591, 0.0], [0.0, 0.0, 48.0]], "symbols": "Li O Li Li O Li Li O Li Li O Li Li O Li Li O Li Li O Li Li O Li Li O Li Li O Li Li O Li Li O Li Li O Li Li O Li Li O Li Li O Li Li O Li Li O Li Li O Li Li O Li Li O Li Li O Li Li O Li Li O Li Li O Li Li O Li Li O Li Li O Li Li O Li Li O Li Li O Li Li O Li Li O Li Li O Li Li O Li Li O Li Li O Li Li O Li Li O Li Li O Li Li O Li Li O Li Li O Li Li O Li Li O Li Li O Li Li O Li Li O Li Li O Li Ga O O O Ga Ga O O O Ga Ga O O O Ga Ga O O O Ga Ga O O O Ga Ga O O O Ga Ga O O O Ga Ga O O O Ga Ga O O O Ga Ga O O O Ga Ga O O O Ga Ga O O O Ga Ga O O O Ga Ga O O O Ga Ga O O O Ga Ga O O O Ga Ga O O O Ga Ga O O O Ga Ga O O O Ga Ga O O O Ga Ga O O O Ga Ga O O O Ga Ga O O O Ga Ga O O O Ga", "substrate_atoms": 147, "positions_from_the_learned_potential_A": [[-4.84, -0.93, 6.51], [-6.45, -0.0, 7.14], [-3.22, -1.86, 7.8], [-6.46, -0.0, 9.11], [-3.22, -1.86, 9.77], [-4.84, -0.93, 10.41], [-3.23, -1.86, 11.72], [-4.84, -0.93, 12.38], [-6.46, 0.0, 13.04], [-4.84, -0.93, 14.35], [-6.46, 0.0, 15.01], [-3.23, -1.86, 15.67], [-6.46, 0.0, 16.99], [-3.23, -1.86, 17.65], [-4.84, -0.93, 18.31], [-3.22, -1.85, 19.62], [-4.81, -0.98, 20.32], [-6.41, -0.11, 20.86], [-4.94, -1.1, 22.48], [-4.88, -3.0, 23.16], [-3.42, -1.82, 24.29], [-6.45, 1.86, 6.51], [-8.07, 2.79, 7.14], [-4.84, 0.93, 7.8], [-1.61, 8.38, 9.11], [-4.84, 0.93, 9.77], [-6.45, 1.86, 10.41], [-4.84, 0.93, 11.72], [-6.46, 1.86, 12.38], [-8.07, 2.8, 13.04], [-6.46, 1.86, 14.35], [-8.07, 2.8, 15.01], [-4.84, 0.93, 15.67], [-8.07, 2.8, 16.99], [-4.84, 0.93, 17.65], [-6.46, 1.86, 18.31], [-4.83, 0.94, 19.62], [-6.48, 1.84, 20.22], [-0.11, 0.13, 20.89], [-7.06, 1.58, 21.98], [-6.48, 0.01, 22.74], [-5.02, 1.07, 22.73], [-3.23, 1.86, 6.51], [-4.84, 2.79, 7.14], [-1.61, 0.93, 7.8], [-4.84, 2.79, 9.11], [-1.61, 0.93, 9.77], [-3.23, 1.86, 10.41], [-1.61, 0.93, 11.72], [-3.23, 1.86, 12.38], [-4.84, 2.8, 13.04], [-3.23, 1.86, 14.35], [-4.84, 2.8, 15.01], [-1.61, 0.93, 15.67], [-4.84, 2.8, 16.99], [-1.61, 0.93, 17.65], [-3.23, 1.86, 18.31], [-1.65, 0.94, 19.6], [-3.23, 1.84, 20.24], [-4.89, 2.83, 20.94], [-3.1, 1.97, 22.16], [-3.43, 0.2, 23.1], [-1.36, 1.18, 23.73], [-4.84, 4.66, 6.51], [-4.84, -2.8, 7.14], [-3.22, 3.73, 7.8], [-4.84, -2.8, 9.11], [-3.22, 3.73, 9.77], [-4.84, 4.66, 10.41], [-3.23, 3.73, 11.72], [-4.84, 4.66, 12.38], [-4.84, -2.8, 13.04], [-4.84, 4.66, 14.35], [-4.84, -2.8, 15.01], [-3.23, 3.73, 15.67], [-4.84, -2.8, 16.99], [-3.23, 3.73, 17.65], [-4.84, 4.66, 18.31], [-3.24, 3.73, 19.63], [-4.83, 4.69, 20.3], [-4.8, -2.85, 20.9], [-4.69, 4.68, 22.48], [-4.68, 2.82, 22.75], [-3.12, 3.38, 23.75], [-6.45, -3.73, 6.51], [-1.61, 2.79, 7.14], [-6.45, 3.73, 7.8], [-1.61, 2.79, 9.11], [-6.45, 3.73, 9.77], [-6.45, -3.73, 10.41], [-6.46, 3.73, 11.72], [-6.46, -3.73, 12.38], [-1.61, 2.8, 13.04], [-6.46, -3.73, 14.35], [-1.61, 2.8, 15.01], [-6.46, 3.73, 15.67], [-1.61, 2.8, 16.99], [-6.46, 3.73, 17.65], [-6.46, -3.73, 18.31], [-6.46, 3.71, 19.6], [-6.43, -3.69, 20.23], [-1.57, 2.84, 20.88], [-6.45, -3.67, 22.23], [-6.41, -5.49, 22.78], [-6.29, 3.41, 23.29], [-1.61, 4.66, 6.51], [-3.23, 5.59, 7.14], [-6.45, -1.86, 7.8], [-3.23, 5.59, 9.11], [-6.45, -1.86, 9.77], [-1.61, 4.66, 10.41], [-6.46, -1.86, 11.72], [-1.61, 4.66, 12.38], [-3.23, 5.59, 13.04], [-1.61, 4.66, 14.35], [-3.23, 5.59, 15.01], [-6.46, -1.86, 15.67], [-3.23, 5.59, 16.99], [-6.46, -1.86, 17.65], [-1.61, 4.66, 18.31], [-6.44, -1.88, 19.59], [-1.63, 4.69, 20.24], [-3.22, 5.64, 20.93], [-1.62, 4.7, 22.22], [-1.56, 2.84, 22.74], [-6.87, -1.64, 23.79], [-1.61, -0.93, 6.51], [-3.23, -0.0, 7.14], [-1.61, 6.52, 7.8], [-3.23, -0.0, 9.11], [-1.61, 6.52, 9.77], [-1.61, -0.93, 10.41], [-1.61, 6.52, 11.72], [-1.61, -0.93, 12.38], [-3.23, -0.0, 13.04], [-1.61, -0.93, 14.35], [-3.23, -0.0, 15.01], [-1.61, 6.52, 15.67], [-3.23, -0.0, 16.99], [-1.61, 6.52, 17.65], [-1.61, -0.93, 18.31], [-1.61, 6.53, 19.6], [-1.63, -0.92, 20.31], [-3.23, -0.03, 20.99], [-1.49, -0.93, 22.58], [-3.09, 5.62, 23.09], [-6.86, 1.39, 24.22], [-5.55, -3.65, 41.49], [-5.43, 5.0, 41.33], [-6.18, -5.29, 41.33], [-1.81, -1.35, 41.33], [-3.4, -1.79, 40.42], [-4.47, 3.8, 40.07], [-4.02, 5.44, 39.07], [-4.9, -2.07, 39.07], [-2.89, -0.35, 39.07], [-5.55, -3.65, 38.2], [-3.4, -1.79, 37.65], [-6.53, -2.52, 36.8], [-4.08, -3.37, 36.8], [-6.04, -5.07, 36.8], [-4.47, 3.8, 35.96], [-5.55, -3.65, 35.38], [-5.11, -1.99, 34.54], [-5.95, 3.52, 34.54], [-3.98, 5.22, 34.54], [-3.4, -1.79, 33.7], [-4.47, 3.8, 33.13], [-4.38, -0.66, 32.29], [-1.93, -1.51, 32.29], [-3.89, -3.2, 32.29], [-5.55, -3.65, 31.44], [-3.4, -1.79, 30.87], [-6.19, 3.6, 30.03], [-0.57, 1.65, 30.02], [-5.07, -2.24, 30.04], [-4.5, 3.81, 29.2], [-5.59, -3.64, 28.61], [-5.49, 4.93, 27.8], [-6.19, -5.25, 27.77], [-1.73, -1.37, 27.83], [-3.4, -1.79, 26.94], [-4.5, 3.73, 26.41], [-4.16, 5.37, 25.58], [-4.92, -1.91, 25.58], [-2.77, -0.43, 25.6], [-5.44, -3.53, 24.98], [-2.32, 5.66, 41.49], [-7.04, 0.35, 41.33], [-2.96, 4.02, 41.33], [-5.04, 2.38, 41.33], [-6.62, 1.94, 40.42], [-6.09, -0.86, 40.07], [-5.63, 0.78, 39.07], [-1.67, 7.25, 39.07], [-6.12, 3.38, 39.07], [-2.32, 5.67, 38.2], [-6.63, 1.94, 37.65], [-3.3, 6.8, 36.8], [-7.31, 0.36, 36.8], [-2.81, 4.25, 36.8], [-6.09, -0.86, 35.96], [-2.32, 5.67, 35.38], [-1.88, 7.33, 34.54], [-1.1, 4.45, 34.54], [-5.6, 0.56, 34.54], [-6.63, 1.94, 33.7], [-6.09, -0.86, 33.13], [-7.61, 3.07, 32.29], [-5.16, 2.22, 32.29], [-7.12, 0.52, 32.29], [-2.32, 5.67, 31.44], [-6.63, 1.94, 30.87], [-1.33, 4.53, 30.02], [-3.79, 5.37, 30.03], [-1.83, 7.07, 30.04], [-6.07, -0.84, 29.22], [-2.32, 5.62, 28.61], [-7.06, 0.31, 27.78], [-2.99, 4.05, 27.73], [-4.99, 2.37, 27.76], [-6.62, 1.94, 26.82], [-6.13, -0.8, 26.46], [-5.6, 0.76, 25.5], [-1.7, 7.2, 25.54], [-6.11, 3.35, 25.42], [-2.5, 5.68, 24.9], [-3.94, 1.01, 41.49], [-2.2, 1.28, 41.33], [-4.57, -0.63, 41.33], [-6.65, -2.28, 41.33], [-1.78, 2.87, 40.42], [-1.25, 0.07, 40.07], [-0.79, 1.71, 39.07], [-3.28, 2.59, 39.07], [-1.28, 4.31, 39.07], [-3.94, 1.01, 38.2], [-1.79, 2.87, 37.65], [-4.92, 2.14, 36.8], [-2.47, 1.29, 36.8], [-4.43, -0.41, 36.8], [-1.25, 0.07, 35.96], [-3.94, 1.01, 35.38], [-3.49, 2.67, 34.54], [-2.72, -0.21, 34.54], [-0.76, 1.49, 34.54], [-1.78, 2.87, 33.7], [-1.25, 0.07, 33.13], [-2.77, 4.0, 32.29], [-6.77, -2.44, 32.29], [-2.27, 1.45, 32.29], [-3.94, 1.01, 31.44], [-1.78, 2.87, 30.87], [-2.95, -0.12, 30.04], [-5.4, 0.74, 30.04], [-3.45, 2.43, 30.02], [-1.24, 0.05, 29.22], [-3.9, 1.03, 28.61], [-2.2, 1.24, 27.75], [-4.6, -0.56, 27.83], [-6.62, -2.28, 27.74], [-1.78, 2.87, 26.72], [-1.18, 0.07, 26.45], [-0.74, 1.67, 25.45], [-3.3, 2.55, 25.45], [-1.28, 4.37, 25.43], [-3.85, 0.86, 24.91]], "relaxed_positions_A": [[-4.84, -0.93, 6.51], [-6.45, -0.0, 7.14], [-3.22, -1.86, 7.8], [-6.46, -0.0, 9.11], [-3.22, -1.86, 9.77], [-4.84, -0.93, 10.41], [-3.23, -1.86, 11.72], [-4.84, -0.93, 12.38], [-6.46, 0.0, 13.04], [-4.84, -0.93, 14.35], [-6.46, 0.0, 15.01], [-3.23, -1.86, 15.67], [-6.46, 0.0, 16.99], [-3.23, -1.86, 17.65], [-4.84, -0.93, 18.31], [-3.22, -1.85, 19.63], [-4.81, -0.98, 20.34], [-6.41, -0.11, 20.87], [-4.94, -1.11, 22.51], [-4.88, -3.01, 23.18], [-3.42, -1.84, 24.32], [-6.45, 1.86, 6.51], [-8.07, 2.79, 7.14], [-4.84, 0.93, 7.8], [-1.61, 8.38, 9.11], [-4.84, 0.93, 9.77], [-6.45, 1.86, 10.41], [-4.84, 0.93, 11.72], [-6.46, 1.86, 12.38], [-8.07, 2.8, 13.04], [-6.46, 1.86, 14.35], [-8.07, 2.8, 15.01], [-4.84, 0.93, 15.67], [-8.07, 2.8, 16.99], [-4.84, 0.93, 17.65], [-6.46, 1.86, 18.31], [-4.83, 0.94, 19.63], [-6.48, 1.84, 20.24], [-0.11, 0.13, 20.9], [-7.11, 1.56, 22.01], [-6.49, 0.0, 22.77], [-5.02, 1.07, 22.7], [-3.23, 1.86, 6.51], [-4.84, 2.79, 7.14], [-1.61, 0.93, 7.8], [-4.84, 2.79, 9.11], [-1.61, 0.93, 9.77], [-3.23, 1.86, 10.41], [-1.61, 0.93, 11.72], [-3.23, 1.86, 12.38], [-4.84, 2.8, 13.04], [-3.23, 1.86, 14.35], [-4.84, 2.8, 15.01], [-1.61, 0.93, 15.67], [-4.84, 2.8, 16.99], [-1.61, 0.93, 17.65], [-3.23, 1.86, 18.31], [-1.66, 0.94, 19.6], [-3.23, 1.84, 20.25], [-4.89, 2.84, 20.94], [-3.1, 1.97, 22.16], [-3.43, 0.21, 23.13], [-1.36, 1.18, 23.75], [-4.84, 4.66, 6.51], [-4.84, -2.8, 7.14], [-3.22, 3.73, 7.8], [-4.84, -2.8, 9.11], [-3.22, 3.73, 9.77], [-4.84, 4.66, 10.41], [-3.23, 3.73, 11.72], [-4.84, 4.66, 12.38], [-4.84, -2.8, 13.04], [-4.84, 4.66, 14.35], [-4.84, -2.8, 15.01], [-3.23, 3.73, 15.67], [-4.84, -2.8, 16.99], [-3.23, 3.73, 17.65], [-4.84, 4.66, 18.31], [-3.24, 3.74, 19.64], [-4.83, 4.7, 20.31], [-4.8, -2.84, 20.91], [-4.68, 4.69, 22.48], [-4.68, 2.82, 22.77], [-3.13, 3.39, 23.77], [-6.45, -3.73, 6.51], [-1.61, 2.79, 7.14], [-6.45, 3.73, 7.8], [-1.61, 2.79, 9.11], [-6.45, 3.73, 9.77], [-6.45, -3.73, 10.41], [-6.46, 3.73, 11.72], [-6.46, -3.73, 12.38], [-1.61, 2.8, 13.04], [-6.46, -3.73, 14.35], [-1.61, 2.8, 15.01], [-6.46, 3.73, 15.67], [-1.61, 2.8, 16.99], [-6.46, 3.73, 17.65], [-6.46, -3.73, 18.31], [-6.46, 3.71, 19.61], [-6.43, -3.69, 20.23], [-1.57, 2.84, 20.88], [-6.45, -3.66, 22.24], [-6.42, -5.49, 22.8], [-6.29, 3.43, 23.27], [-1.61, 4.66, 6.51], [-3.23, 5.59, 7.14], [-6.45, -1.86, 7.8], [-3.23, 5.59, 9.11], [-6.45, -1.86, 9.77], [-1.61, 4.66, 10.41], [-6.46, -1.86, 11.72], [-1.61, 4.66, 12.38], [-3.23, 5.59, 13.04], [-1.61, 4.66, 14.35], [-3.23, 5.59, 15.01], [-6.46, -1.86, 15.67], [-3.23, 5.59, 16.99], [-6.46, -1.86, 17.65], [-1.61, 4.66, 18.31], [-6.43, -1.89, 19.59], [-1.63, 4.69, 20.25], [-3.22, 5.65, 20.94], [-1.63, 4.69, 22.23], [-1.57, 2.84, 22.76], [-6.86, -1.63, 23.81], [-1.61, -0.93, 6.51], [-3.23, -0.0, 7.14], [-1.61, 6.52, 7.8], [-3.23, -0.0, 9.11], [-1.61, 6.52, 9.77], [-1.61, -0.93, 10.41], [-1.61, 6.52, 11.72], [-1.61, -0.93, 12.38], [-3.23, 0.0, 13.04], [-1.61, -0.93, 14.35], [-3.23, 0.0, 15.01], [-1.61, 6.52, 15.67], [-3.23, 0.0, 16.99], [-1.61, 6.52, 17.65], [-1.61, -0.93, 18.31], [-1.61, 6.53, 19.6], [-1.63, -0.92, 20.32], [-3.23, -0.04, 21.0], [-1.52, -0.92, 22.63], [-3.09, 5.61, 23.12], [-6.83, 1.44, 24.26], [-5.55, -3.66, 41.5], [-5.42, 5.0, 41.34], [-6.18, -5.3, 41.34], [-1.81, -1.36, 41.34], [-3.39, -1.79, 40.43], [-4.47, 3.8, 40.09], [-4.02, 5.43, 39.08], [-4.9, -2.08, 39.08], [-2.89, -0.36, 39.08], [-5.55, -3.66, 38.22], [-3.4, -1.79, 37.66], [-6.53, -2.52, 36.81], [-4.08, -3.37, 36.81], [-6.04, -5.07, 36.81], [-4.47, 3.8, 35.97], [-5.55, -3.66, 35.4], [-5.1, -1.99, 34.56], [-5.94, 3.51, 34.56], [-3.98, 5.21, 34.56], [-3.4, -1.79, 33.72], [-4.47, 3.8, 33.14], [-4.38, -0.66, 32.3], [-1.93, -1.51, 32.3], [-3.88, -3.21, 32.3], [-5.55, -3.66, 31.46], [-3.4, -1.79, 30.89], [-6.19, 3.6, 30.06], [-0.57, 1.64, 30.04], [-5.07, -2.24, 30.06], [-4.49, 3.8, 29.22], [-5.58, -3.64, 28.63], [-5.49, 4.93, 27.82], [-6.19, -5.26, 27.79], [-1.73, -1.37, 27.86], [-3.39, -1.8, 26.96], [-4.49, 3.72, 26.43], [-4.15, 5.36, 25.61], [-4.91, -1.92, 25.61], [-2.77, -0.43, 25.62], [-5.44, -3.54, 25.0], [-2.32, 5.66, 41.5], [-7.04, 0.34, 41.34], [-2.95, 4.02, 41.34], [-5.04, 2.37, 41.34], [-6.62, 1.93, 40.43], [-6.09, -0.86, 40.09], [-5.63, 0.78, 39.08], [-1.67, 7.24, 39.08], [-6.12, 3.37, 39.08], [-2.32, 5.66, 38.22], [-6.62, 1.93, 37.66], [-3.3, 6.79, 36.81], [-7.3, 0.35, 36.81], [-2.81, 4.24, 36.81], [-6.09, -0.86, 35.97], [-2.32, 5.66, 35.4], [-1.88, 7.32, 34.56], [-1.1, 4.44, 34.56], [-5.6, 0.55, 34.56], [-6.62, 1.93, 33.72], [-6.09, -0.86, 33.14], [-7.61, 3.07, 32.3], [-5.15, 2.22, 32.3], [-7.11, 0.52, 32.3], [-2.32, 5.66, 31.46], [-6.62, 1.93, 30.89], [-1.33, 4.53, 30.04], [-3.79, 5.36, 30.05], [-1.82, 7.06, 30.06], [-6.07, -0.84, 29.24], [-2.32, 5.62, 28.63], [-7.06, 0.3, 27.81], [-2.98, 4.05, 27.76], [-4.98, 2.37, 27.79], [-6.62, 1.93, 26.84], [-6.13, -0.81, 26.49], [-5.59, 0.76, 25.53], [-1.7, 7.19, 25.57], [-6.11, 3.34, 25.45], [-2.49, 5.67, 24.91], [-3.93, 1.0, 41.5], [-2.2, 1.27, 41.34], [-4.57, -0.64, 41.34], [-6.65, -2.29, 41.34], [-1.78, 2.86, 40.43], [-1.24, 0.07, 40.09], [-0.79, 1.71, 39.08], [-3.28, 2.58, 39.08], [-1.27, 4.3, 39.08], [-3.93, 1.0, 38.22], [-1.78, 2.87, 37.66], [-4.92, 2.13, 36.81], [-2.46, 1.28, 36.81], [-4.42, -0.41, 36.81], [-1.24, 0.07, 35.97], [-3.93, 1.0, 35.4], [-3.49, 2.67, 34.56], [-2.72, -0.21, 34.56], [-0.75, 1.49, 34.56], [-1.78, 2.86, 33.72], [-1.24, 0.07, 33.14], [-2.76, 4.0, 32.3], [-6.77, -2.44, 32.3], [-2.27, 1.45, 32.3], [-3.93, 1.0, 31.46], [-1.78, 2.86, 30.89], [-2.95, -0.12, 30.06], [-5.4, 0.73, 30.06], [-3.44, 2.42, 30.04], [-1.24, 0.05, 29.24], [-3.9, 1.02, 28.63], [-2.2, 1.23, 27.77], [-4.6, -0.57, 27.85], [-6.62, -2.28, 27.77], [-1.78, 2.86, 26.74], [-1.18, 0.06, 26.48], [-0.73, 1.66, 25.48], [-3.3, 2.55, 25.47], [-1.27, 4.36, 25.46], [-3.86, 0.86, 24.92]], "largest_force_eV_per_A": 0.078}, "notes_on_the_results": {"warnings": ["The joined cell has rearranged, moving an atom of Li in Li₂O by 1.5 Å, and another search could end elsewhere."]}, "run_times": ["structure search with the learned potential PET-MAD and D3 (267 atoms): 773 s on 16 vCPUs (Intel Xeon).", "r²SCAN+rVV10 potentials and edges of a bulk crystal in our DFT code, 2 runs (3 to 10 atoms): 4 to 5 s each on 16 vCPUs (AMD EPYC).", "HSE06 band edges of a bulk crystal in our DFT code, 2 runs (3 to 10 atoms): 4 to 7 s each on 16 vCPUs (AMD EPYC).", "r²SCAN+rVV10 relaxation of a slab in our DFT code, 3 runs (120 to 267 atoms): 29 to 226 s each on 16 vCPUs (AMD EPYC, Intel Xeon).", "r²SCAN+rVV10 single point of a slab in our DFT code, 3 runs (120 to 267 atoms): 44 to 515 s each on 16 vCPUs (AMD EPYC, Intel Xeon)."]}